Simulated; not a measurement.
{"property": "local vibrational modes of a defect", "host": "SiGe, ordered as zinc blende (the real alloy is random)", "formula": "SiGe", "defect": "S on a site of Si", "symbol": "S_Si", "charge": "+2", "space_group_of_the_host": "F-43m", "series": ["Local modes of an atom on a site of Si in SiGe, ordered as zinc blende (the real alloy is random)", "Local modes of S_Si in SiGe, ordered as zinc blende (the real alloy is random), by charge", "Local modes of S_Si(+2) across hosts"], "method": "Every value is calculated by DFT, and not measured, in the plane-wave PAW program VASP 6.6.1, and is in the meta-GGA r²SCAN unless it's under another method's name. The cell has 64 sites, on the lattice of r²SCAN in our DFT code, with a shifted 2×2×2 k-mesh, a cutoff of 500 eV and the PAW files Ge_d, S_GW and Si. Its charge has a uniform background, and its forces no correction for that. Each run began with a rough one in PBEsol, from neutral atoms, whose mismatch in charge can set off a BRMIX warning there. The form and spin that it starts from were the lowest at this charge in HSE06, in a search of many sites, shapes and spins in our DFT code, in which this charge is stable for some Fermi levels. That leaves out states whose carrier spreads into the host's bands. Such a search misses a lower form in about 4% of cases. r²SCAN relaxed that start, and moved the light atom (S#1) by ±0.02 Å along three axes. The other force constants began as the perfect supercell's in r²SCAN, with guessed springs for new bonds. Those that a local mode needs were then calculated, by further moves along it, until at least 95% of it lay along calculated moves. That analysis is by our own code. To compare methods, r²SCAN, the screened hybrid HSE06 and the GGAs PBEsol and RPBE were each set to relax the defect in a cell of 64 sites with one k-point, and to move one light atom there along its stiffest axis. All keep that one lattice. Each method's own would change its values. There is no dispersion term, spin–orbit coupling, temperature or zero-point expansion of the lattice.", "lab_check": "For modes of heavier atoms, r²SCAN passed a check against 45 measured lines in semiconductors, with none in an oxide. It found no mode for one. Its harmonic values of the rest were 2.0% off on average and 9% at worst, and its changes between defects in one host were 8% off, with the right sign in 269 of the 270 that were over 3%. HSE06 was about 2% off, and PBEsol and RPBE 3 to 4% too low. Over both H and heavier atoms, 45 isotope shifts were 4.6% off. Most of the measured lines were read in abstracts, reviews and tables, and no mode in a gap of the host's bands was among them.", "known_error": "No larger cell was tried in this host. In silicon, a cell of this size with this k-mesh mostly gave wavenumbers up to 3% lower than one of 216 sites, and another structure for H beside Pt or Ag. Harder PAW files at 950 eV changed 115 defects' modes by 0.5% on average and 7% at most. Moving every atom changed three defects' by at most 0.2%. A mode near a band's edge can count as local in one cell and not in another, and one can be missed if it's weakly localised, above all in a gap, or if it lies mostly on a displaced neighbour. Under 1,000 cm⁻¹ HSE06's values, which come from its forces, are now and then rough. ", "definitions": "A local mode here lies outside the perfect crystal's phonon bands (over 1% above their top, or in a gap and 2.5% clear of them), and has at least 30% of its kinetic energy on the light atoms and their neighbours. The defect's other atoms may have modes of their own, which are given apart, and only where they were calculated and lie over 2% above the bands. The point group is that of the atoms within about 3 Å of the defect, to 0.05 Å. Modes that it makes degenerate are given as one, at their mean, since the cell's shape and its k-points can split them, and can lower the point group too. Wavenumbers are harmonic unless they're called anharmonic, and are for each element's commonest isotope. Whether a mode shows in infrared absorption or Raman scattering isn't calculated. A light atom's force constants and own wavenumbers are with every other atom held, along its three principal axes, and aren't lines of a spectrum. Its quartiles are those of the wavenumbers among which its kinetic energy along that axis is shared once all atoms move. Inside the host's bands these are rough, since they rest mostly on the perfect crystal's force constants, and are no sharp lines. A small v is a vacancy.", "notes": ["The perfect host's force constants were calculated with the PAW file Ge_d_GW in place of Ge_d."], "structure_in_r²SCAN": {"shape": "One S lies on a 4-fold site of Si, with 4 Ge at 2.51 Å.", "point_group": "Td", "atoms_Å": {"S#1": "0.000 0.000 0.000", "Ge#2": "1.450 -1.450 1.450", "Ge#3": "-1.451 -1.450 -1.451", "Ge#4": "-1.452 1.452 1.451", "Ge#5": "1.451 1.452 -1.452"}, "largest_force_left_eV/Å": 0.008}, "electrons_in_r²SCAN": {"net_spin_μB": 0, "least_gap_within_one_spin_at_the_k_point_eV": 0.83, "energies_of_other_net_spins_above_it_unrelaxed_with_64_sites_and_one_k_point_eV": {"2 μB": 0.78}}, "top_of_the_host's_phonon_bands_in_r²SCAN": "416 cm⁻¹, from the force constants of a perfect cell of 216 sites.", "local_modes": "In r²SCAN none was found about S#1, whose motion is shared among the host's own modes, or only weakly localised.", "light_atoms_in_r²SCAN": [{"atom": "S#1", "neighbours_Å": {"Ge#2": 2.511, "Ge#3": 2.513, "Ge#5": 2.514, "Ge#4": 2.514}, "principal_axes": [{"axis": "-0.74 0.50 -0.45", "force_constant_eV/Å²": 6.1, "own_wavenumber_cm⁻¹": 228, "quartiles_cm⁻¹": [230, 230, 240]}, {"axis": "0.65 0.34 -0.68", "force_constant_eV/Å²": 6.03, "own_wavenumber_cm⁻¹": 227, "quartiles_cm⁻¹": [230, 230, 240]}, {"axis": "0.18 0.79 0.58", "force_constant_eV/Å²": 6.02, "own_wavenumber_cm⁻¹": 226, "quartiles_cm⁻¹": [230, 230, 240]}]}], "own_wavenumber_of_S#1_along_its_stiffest_axis": {"by_method_with_64_sites_and_one_k_point_cm⁻¹": {"r²SCAN": 231, "HSE06": 238, "PBEsol": 228, "RPBE": 231}, "methods'_range_as_%_of_their_mean": 4.4}, "bonds_by_method_with_64_sites_and_one_k_point_Å": {"mean from S#1 to Ge#2, Ge#3, Ge#5 and Ge#4": {"r²SCAN": 2.513, "HSE06": 2.51, "PBEsol": 2.508, "RPBE": 2.515}}, "host_crystal": {"primitive_cell_Å": ["2.7734 -2.7734 0.0000", "-2.7734 0.0000 -2.7734", "2.7734 2.7734 0.0000"], "supercell_matrices": {"64 sites": [[2, 4, 2], [2, 0, 2], [2, 0, -2]]}}, "run_times": ["r²SCAN relaxation, force constants and local modes, in VASP, in the small cell, on a 2×2×2 k-mesh (64 atoms): 4,068 s on 32 vCPUs (AMD EPYC).", "r²SCAN relaxation and displacements, in VASP, in the small cell (64 atoms): 748 s on 16 vCPUs (AMD EPYC).", "HSE06 relaxation and displacements, in VASP, in the small cell (64 atoms): 611 s on 32 vCPUs (AMD EPYC).", "PBEsol relaxation and displacements, in VASP, in the small cell (64 atoms): 221 s on 16 vCPUs (AMD EPYC).", "RPBE relaxation and displacements, in VASP, in the small cell (64 atoms): 184 s on 16 vCPUs (AMD EPYC).", "r²SCAN single point at another spin, in VASP, in the small cell (64 atoms): 202 s on 16 vCPUs (Intel Xeon)."]}